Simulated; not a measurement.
{"material": "P4/mmm Sr₂Nb₅O₉(001) on Pn-3m SiC₂N₄(100)", "family": "metals on semiconductors and insulators", "design": {"substrate": "SiC2N4", "film": "Sr2Nb5O9", "fit": 1}, "method": "One abrupt interface between two stoichiometric slabs in vacuum, at 0 K, with the film strained to the substrate. Indices are on the axes of each space group's standard setting. Each crystal was relaxed beforehand in r²SCAN+rVV10 in VASP. The learned potential PET-MAD ranked its faces and endings, and with D3 chose the arrangement, and but for magnetic metals and some other magnets set the film's thinning and inner displacements and each slab's far face, which DFT holds as they are. r²SCAN+rVV10 in our DFT code (PAW, 480 eV, dipole correction) relaxed up to 6 Å on each side of the interface, and the same atoms of each slab alone, for up to three pairs of endings. The values are those of the pair with the highest work of separation less the cost of its two cuts, which is the potential's less what the bare slabs gain in DFT. That pair's bare substrate is then looked up in a table, made once beforehand, of the slabs that this library's calculations relaxed for the same cut of that face. The lowest in the same cell and on the same k-mesh is taken, unless one on another mesh, or in a smaller cell that tiles this one, is clearly lower. Any with more paired anions is passed over. The table's slab is run as it stands, in this cell and on this k-mesh, and here it's 0.52 J/m² lower than the search's own. So the work of separation, the substrate's bare levels and the dipole are that slab's. The bare film is the search's own, and may not be its lowest. The field that carries the joined cell's band edges to the interface is still fitted with the search's own slab. Band edges are those of the unstrained bulk crystals in HSE06, plus any spin–orbit shift, lined up by the atoms' potentials in each slab's middle, and followed to the interface along any field there.", "check_against_measurements": {"summary": "The barriers were compared with published measurements on 249 pairs, whatever face was measured and with a pair's two barriers related by its measured gap, and were 0.45 eV off for electrons and 0.53 for holes (root mean square), with the largest misses on wide gaps. Their differences between two substrates under one metal beat predicting none, though for electrons only narrowly without the gaps of over 5 eV, but those between two metals on one substrate didn't: they were 0.44 eV off against 0.38, though 70% of those measured at 0.2 eV or more had the right sign. The works were compared with those of 62 pairs, mostly from liquid drops on ceramics or glass and then raised by 28% (the median by which the solid metals' calculated surface energies exceed their liquids' measured surface tensions), and were 0.76 J/m² too high on average, most of all on nitrides, SiC and diamond, and their differences were worse than predicting none (1.04 against 0.54 J/m²). The dipole is unchecked. Where two metals' barriers were calculated to differ by 0.65 eV or more, the measured difference was typically a third of that, so a ranking of metals is the calculation's, and may not hold in real contacts. The 25 electron barriers that were calculated at 0.6 eV or less, with 1.5 eV or more for holes, were 0.5 eV too low on average. About a fifth of the library was added after this comparison: most of its magnets, ordered alloys and semimetals, every crystal of over 24 atoms, and those with Pr, Nd or a noble gas. Eleven electron barriers with those metals, seven of them Cr's, were then 0.77 eV off, or 0.43 without Cr on BN, which was 2.2 eV too low. Three more were stopped unfinished.", "properties": {"electron barrier": {"bar": "missed, with an error in a change of substrate of 0.63 eV, against a bar of 0.40 and 1.31 for predicting no change", "least_change_taken_as_resolved": "0.65 eV"}, "hole barrier": {"bar": "missed, with an error in a change of substrate of 0.80 eV, against a bar of 0.40 and 1.71 for predicting no change", "least_change_taken_as_resolved": "0.8 eV"}}, "failed": {"a barrier's change between two metals on one substrate": "an error of 0.44 eV, against a bar of 0.40 and 0.38 for predicting no change", "work of separation": "an error in a change of 1.04 J/m², against a bar of 0.45 and 0.54 for predicting no change"}}, "known_limit": "Against measurements of liquid metals on crystals with a gap, this method's works of separation did worse than predicting no change. They are those of ideal, clean faces, and can be many times the measured ones, above all on diamond, SiC and nitrides.", "warnings": ["Nothing tests how far the two crystals would react in time, or whether this interface could be grown. Other faces, endings or oxygen contents can give very different values."], "caution": "Some of these results are doubtful; see the notes after them.", "substrate": {"formula": "SiC2N4", "space_group": "Pn-3m", "lattice_lengths_A": [6.639, 6.639, 6.639], "face": "(100)", "cells_in_the_ending": 1, "outer_planes_before_relaxing": "N, C at 0.7 Å, N at 1.4 Å, Si at 2.4 Å (the cut goes through a plane of N₂, and leaves it partly filled, with N)", "on_the_relaxed_bare_face": "each element's outermost atom lies at a depth of 0.0 Å for N, 0.0 Å for C and 0.8 Å for Si", "hse06_gap_eV": 5.56, "r2scan_rvv10_gap_without_spin_orbit_coupling_eV": 4.79, "spin_orbit_coupling_included": false, "bare_ionisation_energy_eV": 7.44, "bare_electron_affinity_eV": 1.87}, "film": {"formula": "Sr2Nb5O9", "space_group": "P4/mmm", "lattice_lengths_A": [4.14, 4.14, 12.001], "face": "(001)", "cells_in_the_ending": 1, "outer_planes_before_relaxing": "SrO, NbO₂ at 2.0 Å", "on_the_relaxed_bare_face": "each element's outermost atom lies at a depth of 0.0 Å for O, 0.3 Å for Sr and 1.9 Å for Nb", "note": "The lattice lengths are the unstrained crystal's, and the bare levels the strained film's.", "bare_work_function_eV": 1.43}, "fit": "5 cells of Sr₂Nb₅O₉(001) on 2 of SiC₂N₄(100), with [2-10] along [011], in 88.2 Å² and 164 atoms; the film is strained by +1.4% and +1.4% in the plane and −0.7% along its normal", "values": {"electron_barrier_eV": 1.59, "hole_barrier_eV": 3.97, "work_of_separation_J_per_m2": 0.54, "shortest_distance_across_A": 2.48, "interface_dipole_eV": -2.04}, "standard_errors": {}, "definitions": {"electron_barrier_eV": "The substrate's conduction edge less the Fermi level.", "hole_barrier_eV": "The Fermi level less the substrate's valence edge.", "work_of_separation_J_per_m2": "The energy to part the interface into two relaxed slabs, with the film still strained.", "shortest_distance_across_A": "The shortest distance between an atom of the substrate and one of the film.", "interface_dipole_eV": "How far joining raises the film's levels against the substrate's, from where a common vacuum level puts them."}, "search": ["the learned potential PET-MAD, with D3's dispersion, relaxed 32 placings of 2 pairs of endings, and has a work of separation of 1.22 J/m² for this one, against its own bare slabs", "SiC₂N₄ ends, before relaxing and in one cell of its face, in N, C at 0.7 Å, N at 1.4 Å, Si at 2.4 Å (the cut goes through a plane of N₂, and leaves it partly filled, with N)", "Sr₂Nb₅O₉ ends, before relaxing and in one cell of its face, in SrO, NbO₂ at 2.0 Å"], "other_endings": ["with Sr₂Nb₅O₉ ending in NbO₂, Nb₂O at 2.1 Å, the search's own cells rank 0.62 J/m² behind in the same DFT, and that pair was taken no further"], "bonding": "shortest distance across 2.48 Å (Sr–N, the film's atom first); contacts within 1.17 times their covalent radii and 0.7 Å of both atoms' shortest: Sr–N 4.5 per nm² at 2.48–2.63 Å, Sr–C 1.1 per nm² at 3.00 Å, Sr–Si 1.1 per nm² at 3.29 Å", "structure": {"cell_A": [[6.639, 6.639, 0.0], [-6.639, 6.639, 0.0], [0.0, 0.0, 44.8]], "symbols": "N C N Si N N C C N N Si N N C C N N Si N N C C N N Si N N C C N N Si N N C C N N Si N C N N C N Si N N C C N N Si N N C C N N Si N N C C N N Si N N C C N N Si N N C C N N Si N C N O O Nb Nb Nb O Nb O O Sr O Nb O O O Sr O O Nb Nb Nb O Nb O O Sr O Nb O O O Sr O O Nb Nb Nb O Nb O O Sr O Nb O O O Sr O O Nb Nb Nb O Nb O O Sr O Nb O O O Sr O O Nb Nb Nb O Nb O O Sr O Nb O O O Sr", "substrate_atoms": 84, "positions_from_the_learned_potential_A": [[-0.39, 6.99, 7.04], [-0.68, 7.79, 7.85], [-0.92, 8.73, 8.72], [-2.16, 9.02, 9.67], [-3.49, 8.05, 9.9], [-2.28, 10.46, 10.53], [-4.54, 7.9, 10.5], [-1.53, 11.42, 10.68], [1.06, 1.09, 11.05], [5.75, 5.76, 10.86], [-6.58, 6.68, 11.93], [-0.97, 7.61, 12.86], [0.97, 5.67, 12.86], [-1.66, 8.3, 13.56], [1.66, 4.98, 13.56], [-2.35, 8.99, 14.25], [2.35, 4.29, 14.25], [3.32, 3.32, 15.22], [2.35, 2.35, 16.18], [4.29, 4.29, 16.18], [1.66, 1.66, 16.88], [4.98, 4.98, 16.88], [0.97, 0.97, 17.57], [5.67, 5.67, 17.57], [0.0, 0.0, 18.54], [-0.97, 7.61, 19.5], [0.97, 5.67, 19.5], [-1.66, 8.3, 20.2], [1.66, 4.98, 20.2], [-2.35, 8.99, 20.89], [2.35, 4.29, 20.89], [-3.36, 9.9, 21.85], [-4.29, 8.72, 22.74], [-2.28, 10.77, 22.89], [-4.45, 7.53, 22.92], [-1.14, 10.94, 23.25], [-4.64, 6.34, 23.12], [-0.03, 11.13, 23.72], [1.61, 11.51, 23.82], [1.85, 5.27, 24.76], [2.49, 4.55, 25.51], [3.17, 3.85, 26.23], [6.25, 6.99, 7.04], [-0.68, 1.15, 7.85], [-0.92, 2.09, 8.72], [-2.16, 2.38, 9.67], [3.15, 8.05, 9.9], [-2.28, 3.82, 10.53], [2.1, 7.9, 10.5], [-1.53, 4.78, 10.68], [1.06, 7.73, 11.05], [-0.89, 5.76, 10.86], [0.05, 6.68, 11.93], [5.67, 7.61, 12.86], [-5.67, 5.67, 12.86], [-1.66, 1.66, 13.56], [-4.98, 4.98, 13.56], [-2.35, 2.35, 14.25], [-4.29, 4.29, 14.25], [-3.32, 3.32, 15.22], [2.35, 8.99, 16.18], [-2.35, 4.29, 16.18], [1.66, 8.3, 16.88], [-1.66, 4.98, 16.88], [0.97, 7.61, 17.57], [-0.97, 5.67, 17.57], [0.0, 6.64, 18.54], [5.67, 7.61, 19.5], [-5.67, 5.67, 19.5], [-1.66, 1.66, 20.2], [-4.98, 4.98, 20.2], [-2.35, 2.35, 20.89], [-4.29, 4.29, 20.89], [-2.98, 3.68, 21.7], [2.62, 10.07, 23.18], [-1.8, 4.75, 22.15], [2.22, 8.91, 23.54], [-0.98, 5.46, 22.7], [1.86, 7.85, 23.87], [-0.14, 6.19, 23.15], [0.76, 6.59, 24.59], [-4.51, 4.81, 25.46], [-3.32, 4.39, 25.65], [-2.26, 3.96, 25.92], [-1.89, 8.08, 37.76], [-4.55, 6.75, 37.76], [-2.55, 6.09, 37.64], [-1.89, 8.07, 35.71], [-4.55, 6.75, 35.71], [-3.88, 8.74, 35.6], [-2.55, 6.09, 33.69], [-1.89, 8.08, 33.53], [-4.55, 6.75, 33.53], [-3.86, 8.67, 31.84], [-2.82, 6.13, 31.61], [-2.46, 5.9, 29.7], [-1.86, 8.13, 29.99], [-4.58, 6.61, 29.53], [-2.26, 6.51, 27.94], [-3.62, 8.61, 27.89], [2.09, 6.75, 37.76], [-0.56, 5.42, 37.76], [1.43, 4.76, 37.64], [2.09, 6.74, 35.71], [-0.56, 5.42, 35.71], [0.1, 7.41, 35.6], [1.43, 4.76, 33.69], [2.09, 6.75, 33.53], [-0.57, 5.42, 33.53], [0.18, 7.26, 31.76], [1.47, 4.65, 31.62], [1.56, 4.65, 29.68], [2.22, 6.67, 29.91], [-0.66, 5.3, 30.05], [0.95, 5.01, 27.97], [0.12, 7.32, 27.53], [-3.22, 4.09, 37.76], [0.76, 9.4, 37.76], [2.76, 8.75, 37.64], [-3.22, 4.09, 35.71], [0.76, 9.4, 35.71], [1.43, 11.39, 35.6], [2.76, 8.74, 33.69], [-3.22, 4.09, 33.53], [0.76, 9.4, 33.53], [1.51, 11.32, 31.83], [2.86, 8.88, 31.62], [2.85, 8.52, 29.7], [-3.15, 4.07, 29.5], [0.74, 9.38, 30.09], [2.24, 8.7, 27.93], [1.44, 11.06, 27.92], [0.76, 2.77, 37.76], [4.75, 8.08, 37.76], [0.11, 0.78, 37.64], [0.76, 2.76, 35.71], [4.75, 8.08, 35.71], [-1.23, 3.43, 35.6], [0.1, 0.77, 33.69], [0.76, 2.76, 33.53], [4.75, 8.08, 33.53], [-1.17, 3.3, 31.8], [0.07, 0.85, 31.55], [0.22, 0.63, 29.59], [0.96, 2.68, 29.59], [4.74, 8.07, 29.63], [-0.1, 0.81, 27.73], [-0.93, 3.28, 27.86], [-0.57, 12.06, 37.76], [3.42, 4.09, 37.76], [-1.22, 10.07, 37.64], [-0.56, 12.05, 35.71], [3.42, 4.09, 35.71], [4.08, 6.08, 35.6], [-1.23, 10.07, 33.69], [-0.56, 12.06, 33.53], [3.42, 4.09, 33.53], [4.18, 6.02, 31.79], [-1.41, 10.35, 31.65], [-1.1, 9.88, 29.8], [-0.49, 12.04, 29.65], [3.46, 4.07, 29.46], [-0.92, 9.99, 27.9], [4.47, 5.57, 27.65]], "relaxed_positions_A": [[-0.39, 6.99, 7.04], [-0.68, 7.79, 7.85], [-0.92, 8.73, 8.72], [-2.16, 9.02, 9.67], [-3.49, 8.05, 9.9], [-2.28, 10.46, 10.53], [-4.54, 7.9, 10.5], [-1.53, 11.42, 10.68], [1.06, 1.09, 11.05], [5.75, 5.76, 10.86], [-6.58, 6.68, 11.93], [-0.97, 7.61, 12.86], [0.97, 5.67, 12.86], [-1.66, 8.3, 13.56], [1.66, 4.98, 13.56], [-2.35, 8.99, 14.25], [2.35, 4.29, 14.25], [3.32, 3.32, 15.22], [2.35, 2.35, 16.18], [4.29, 4.29, 16.18], [1.66, 1.66, 16.88], [4.98, 4.98, 16.88], [0.97, 0.97, 17.57], [5.67, 5.67, 17.57], [0.0, 0.0, 18.54], [-0.97, 7.61, 19.5], [0.97, 5.67, 19.5], [-1.66, 8.3, 20.2], [1.66, 4.98, 20.2], [-2.35, 8.99, 20.89], [2.35, 4.29, 20.89], [-3.34, 9.91, 21.88], [-4.25, 8.74, 22.75], [-2.24, 10.78, 22.85], [-4.38, 7.55, 22.93], [-1.09, 10.95, 23.19], [-4.55, 6.36, 23.11], [0.04, 11.16, 23.58], [1.67, 11.52, 23.84], [1.98, 5.27, 24.53], [2.61, 4.64, 25.39], [3.27, 4.01, 26.18], [6.25, 6.99, 7.04], [-0.68, 1.15, 7.85], [-0.92, 2.09, 8.72], [-2.16, 2.38, 9.67], [3.15, 8.05, 9.9], [-2.28, 3.82, 10.53], [2.1, 7.9, 10.5], [-1.53, 4.78, 10.68], [1.06, 7.73, 11.05], [-0.89, 5.76, 10.86], [0.05, 6.68, 11.93], [5.67, 7.61, 12.86], [-5.67, 5.67, 12.86], [-1.66, 1.66, 13.56], [-4.98, 4.98, 13.56], [-2.35, 2.35, 14.25], [-4.29, 4.29, 14.25], [-3.32, 3.32, 15.22], [2.35, 8.99, 16.18], [-2.35, 4.29, 16.18], [1.66, 8.3, 16.88], [-1.66, 4.98, 16.88], [0.97, 7.61, 17.57], [-0.97, 5.67, 17.57], [0.0, 6.64, 18.54], [5.67, 7.61, 19.5], [-5.67, 5.67, 19.5], [-1.66, 1.66, 20.2], [-4.98, 4.98, 20.2], [-2.35, 2.35, 20.89], [-4.29, 4.29, 20.89], [-2.96, 3.71, 21.71], [2.69, 10.1, 23.19], [-1.77, 4.8, 22.02], [2.23, 8.94, 23.51], [-0.99, 5.48, 22.68], [1.78, 7.9, 23.8], [-0.21, 6.18, 23.23], [0.82, 6.55, 24.64], [-4.53, 4.84, 25.47], [-3.32, 4.43, 25.68], [-2.24, 4.03, 25.88], [-1.94, 8.07, 37.75], [-4.6, 6.75, 37.75], [-2.6, 6.09, 37.63], [-1.94, 8.07, 35.71], [-4.6, 6.75, 35.71], [-3.93, 8.74, 35.6], [-2.61, 6.08, 33.69], [-1.94, 8.07, 33.53], [-4.6, 6.75, 33.53], [-3.9, 8.69, 31.76], [-2.78, 6.08, 31.62], [-2.53, 5.99, 29.67], [-1.89, 8.1, 29.96], [-4.59, 6.66, 29.55], [-2.32, 6.51, 27.89], [-3.59, 8.71, 27.85], [2.04, 6.75, 37.75], [-0.62, 5.42, 37.75], [1.38, 4.76, 37.63], [2.04, 6.74, 35.71], [-0.61, 5.42, 35.71], [0.05, 7.41, 35.6], [1.38, 4.76, 33.69], [2.04, 6.75, 33.53], [-0.62, 5.42, 33.53], [0.11, 7.31, 31.7], [1.43, 4.66, 31.63], [1.47, 4.69, 29.66], [2.13, 6.68, 29.8], [-0.65, 5.35, 29.96], [0.95, 4.92, 27.89], [0.12, 7.3, 27.77], [-3.27, 4.09, 37.75], [0.71, 9.4, 37.75], [2.71, 8.74, 37.63], [-3.27, 4.09, 35.71], [0.71, 9.4, 35.71], [1.38, 11.39, 35.6], [2.71, 8.74, 33.69], [-3.27, 4.09, 33.53], [0.71, 9.4, 33.53], [1.42, 11.36, 31.77], [2.8, 8.81, 31.63], [2.79, 8.61, 29.67], [-3.18, 4.06, 29.52], [0.72, 9.35, 30.01], [2.29, 8.72, 27.87], [1.36, 11.1, 27.96], [0.71, 2.76, 37.75], [4.7, 8.07, 37.75], [0.06, 0.78, 37.63], [0.71, 2.76, 35.71], [4.7, 8.07, 35.71], [-1.28, 3.42, 35.6], [0.05, 0.77, 33.69], [0.71, 2.76, 33.53], [4.7, 8.07, 33.53], [-1.24, 3.36, 31.75], [0.05, 0.78, 31.59], [0.16, 0.69, 29.6], [0.86, 2.68, 29.63], [4.69, 8.04, 29.67], [-0.19, 0.75, 27.75], [-1.04, 3.32, 27.94], [-0.62, 12.06, 37.75], [3.37, 4.09, 37.75], [-1.27, 10.07, 37.63], [-0.62, 12.05, 35.71], [3.37, 4.09, 35.71], [4.03, 6.08, 35.6], [-1.28, 10.07, 33.69], [-0.61, 12.06, 33.53], [3.37, 4.09, 33.53], [4.12, 6.05, 31.74], [-1.4, 10.27, 31.67], [-1.16, 9.95, 29.76], [-0.52, 12.01, 29.68], [3.41, 4.06, 29.51], [-0.98, 9.94, 27.87], [4.32, 5.78, 27.83]], "largest_force_eV_per_A": 0.22}, "notes_on_the_results": {"warnings": ["SiC₂N₄'s bare levels, and so the dipole, are those of its partly filled plane, and may be far from a real surface's. So may the line-up, where the crystals hardly bond.", "The joined cell has rearranged, moving an atom of Si in SiC₂N₄ by 2.8 Å, and another search could end elsewhere.", "Alone, the slab of SiC₂N₄ has rearranged, moving an atom of N by 3.5 Å. Its bare levels are that slab's, and the work is measured against it.", "In the joined cell, through much of the slab of SiC₂N₄, some distances between neighbours have changed by about 1.0 Å beyond any strain, so it may no longer have the structure that is named.", "The method joins the film to the table's slab again only where under 0.5 J/m² of work is left, so this joined cell is the search's own, and may not be the lowest. A lower one would have a higher work, and could have another line-up and dipole.", "The comparison with measurements had each search's own bare slabs and joined cell, so it doesn't test a work that is found this way."]}, "run_times": ["structure search with the learned potential PET-MAD and D3 (164 atoms): 1,073 s on 16 vCPUs (AMD EPYC).", "r²SCAN+rVV10 potentials and edges of a bulk crystal in our DFT code (14 atoms): 5 s on 16 vCPUs (AMD EPYC).", "HSE06 band edges of a bulk crystal in our DFT code (14 atoms): 7 s on 16 vCPUs (AMD EPYC).", "r²SCAN+rVV10 relaxation of a slab in our DFT code, 4 runs (80 to 164 atoms): 100 to 899 s each on 16 vCPUs (AMD EPYC).", "r²SCAN+rVV10 single point of a slab in our DFT code, 3 runs (80 to 164 atoms): 98 to 349 s each on 16 vCPUs (AMD EPYC, Intel Xeon).", "r²SCAN+rVV10 relaxation of a slab in our DFT code (84 atoms): 680 s on 16 vCPUs (Intel Xeon).", "r²SCAN+rVV10 single point of a slab in our DFT code, 2 runs (80 to 84 atoms): 138 to 240 s each on 16 vCPUs (AMD EPYC).", "r²SCAN+rVV10 relaxation of a slab in our DFT code (80 atoms): 295 s on 16 vCPUs (AMD EPYC).", "r²SCAN+rVV10 single point of the table's slab in our DFT code (84 atoms): 63 s on 16 vCPUs (Intel Xeon).", "HSE06 band edges of SiC₂N₄, at listed points and over the zone, in our DFT code (14 atoms): 13 s on 16 vCPUs (AMD EPYC)."]}